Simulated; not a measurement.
{"formula": "Zr5Ge4", "space_group": "Pnma", "property": "Bader charges", "method": {"name": "r²SCAN, with Bader's analysis of the density", "program": "our DFT code", "known_error": "In our tests on over 100 crystals, our DFT code's and VASP's mean charges of an element differed by 0.01 e in the median, and by about 0.3 e at most, in perchlorates, where our DFT code's match a calculation with all the electrons."}, "notes": ["Sites are numbered by element in the order of the structure's list, and are given only where an element's atoms differ by 0.05 e or more.", "A Bader charge is not an oxidation state: in a salt it's usually smaller, and in an alloy it also counts how the atoms share the space.", "Our own script averages the atoms' charges, and gives any maximum of the density on a bond between two like atoms of a non-metal or metalloid to those atoms.", "Electrons between the atoms, as in an electride, count as an atom's unless the density has a maximum there."], "structure": {"cell": {"a": 7.091, "b": 13.631, "c": 7.211}, "sites": [["Zr", "4c", 0.1803, 0.25, 0.0029], ["Zr", "8d", 0.0107, 0.0967, 0.3226], ["Zr", "8d", 0.146, 0.623, 0.1671], ["Ge", "4c", 0.0537, 0.25, 0.614], ["Ge", "4c", 0.3153, 0.25, 0.358], ["Ge", "8d", 0.1971, 0.0405, 0.9647]], "relaxed_in": "r²SCAN", "starting_structure": "a guess, made by putting other elements into another crystal's structure, and relaxing or resizing it with learned potentials"}, "values": {"mean_charges_e": {"Zr": 1.31, "Ge": -1.64}, "charges_of_unlike_sites_e": {"Zr1": 1.16, "Zr2": 1.37, "Zr3": 1.33, "Ge1": -1.61, "Ge2": -1.58, "Ge3": -1.68}, "mean_basin_volumes_Å3": {"Zr": 15.7, "Ge": 23.9}}, "ground_state": {"method": "r²SCAN", "program": "our DFT code", "energy_above_hull_meV_per_atom": 0, "magnetic_order": "none"}, "run_times": {"this_property": ["Our DFT code, r²SCAN single point with Bader charges (36 atoms, 144 k-points): 1.9 min on 16 vCPUs (Intel Xeon)."]}}